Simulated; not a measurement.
{"subject": "Segregation of Ga to the Σ11 (332)[1-10] symmetric tilt boundary of Mo (bcc)", "series": ["Guests at the Σ11 (332)[1-10] symmetric tilt boundary of Mo (bcc), in which the guest changes", "Ga at the grain boundaries of Mo (bcc), in which the boundary changes", "Ga at the Σ11 (332)[1-10] symmetric tilt boundary of bcc metals, in which the host changes"], "method": "Plane-wave PAW r²SCAN, at a cutoff of 450 eV, with no spin–orbit coupling, zero-point energy or entropy. The periodic cell has 152 sites and one guest for every 0.93 nm² of the boundary, 10.3 Å from its images. Its size is fixed, and its second boundary, whose atoms are held, is 13.0 Å away. The learned potential PET-MAD proposed forms at the boundary from 21 starts. r²SCAN relaxed 6 of those forms, mostly the likeliest to be lowest. The perfect crystal, in a cell of 128 sites, was searched likewise. The starts had the guest both on sites and in holes, and an atom that it replaces goes to the perfect crystal. A guest beside a vacancy wasn't tried, and a large one may lie lower there. Relaxations ran to 0.015 eV/Å, looser than the program's default, on 4 k-points with a Gaussian smearing of 0.25 eV. Each energy is a single point on 24 k-points, at a smearing of 0.15 eV, with a search for lower electronic states, extrapolated to no smearing. In those the program solves a few k-points and interpolates to the rest, which isn't its default, and the search's trials take a coarser mesh. The other cells' meshes are about as dense. The other methods are such single points on r²SCAN's lowest structures, scaled to their own volume of Mo: PBEsol (300 eV, lengths × 0.9932) and RPBE (300 eV, lengths × 1.008). Neighbours are an element's atoms up to 1.25 times as far as its nearest. A segregation energy is a form's energy less that of the guest's lowest form in the perfect crystal, so a negative one means that the boundary binds it. Whether the guest would dissolve or precipitate isn't tested.", "known_errors": "In our tests on 14 cases in metals, twice the area moved the lowest segregation energy by 0.04 eV on average (6% of the mean size, and at most 0.20 eV), and the change in the work of separation by 0.05 eV on average (5% of the mean size, and at most 0.39 eV). Harder searches on other potentials found a form over 0.05 eV lower, in the bulk or at the boundary, in none of 40 random cases, and on the faces in 1 of 40.", "lab_check": "This sort missed its lab check, of segregation energies in metals. Differences between guests' enthalpies in one metal were off by 0.43 eV, or 139% of their measured size. The median of three of our higher-energy boundaries stood for a polycrystal. Ours is the lowest site's energy at 0 K, while a measurement is made hot, and averages over many sites.", "clean_boundary": {"method": "r²SCAN", "crystal": "bcc", "sigma": 11, "disorientation_deg": 50.48, "energy_J_m2": 1.934, "excess_volume_A": 0.22, "work_of_separation_J_m2": 4.58, "roomiest_hole_radius_A": 2.0, "roomiest_hole_radius_in_the_bulk_A": 1.76, "repeat_in_coincidence_cells": 1, "found_by": "A search of 5,443 trials on interatomic potentials, ranked by the learned PET-MAD, varied the grains' slide, the boundary's number of atoms and its repeat, at the crystal's composition. r²SCAN relaxed the lowest candidates, and this is the lowest of those that ended soundly, or the simplest that ties with it. Another form lies within 3% of its energy."}, "in_the_perfect_crystal": [{"form": "in place of Mo", "r²SCAN": {"site_without_the_guest": {"neighbours": "14 Mo at a mean 2.91 Å", "Voronoi_volume_A3": 15.6}, "guest_to_neighbours_A": {"Mo": [2.76, 2.76, 2.76, 2.76, 2.76, 2.76, 2.76, 2.76, 3.11, 3.11, 3.11, 3.11, 3.11, 3.11]}, "guest_Voronoi_volume_A3": 15.9, "largest_move_of_the_host_A": 0.04, "guest_Bader_charge_e": -0.21}}], "at_the_boundary": [{"form": "in place of Mo, 0.7 Å from the plane", "such_places_per_nm2": 8.59, "r²SCAN": {"site_without_the_guest": {"neighbours": "12 Mo at a mean 2.84 Å", "Voronoi_volume_A3": 15.6}, "guest_to_neighbours_A": {"Mo": [2.55, 2.59, 2.67, 2.73, 2.74, 2.83, 2.93, 2.93, 2.94, 2.95, 2.95, 3.15]}, "guest_Voronoi_volume_A3": 15.6, "largest_move_of_the_host_A": 0.08, "guest_Bader_charge_e": -0.42, "segregation_energy_eV": -0.56}}, {"form": "in place of Mo, 1.9 Å from the plane", "such_places_per_nm2": 8.59, "r²SCAN": {"site_without_the_guest": {"neighbours": "12 Mo at a mean 2.83 Å", "Voronoi_volume_A3": 15.5}, "guest_to_neighbours_A": {"Mo": [2.55, 2.62, 2.62, 2.75, 2.75, 2.79, 2.91, 2.91, 2.96, 2.98, 3.0]}, "guest_Voronoi_volume_A3": 15.8, "largest_move_of_the_host_A": 0.53, "guest_Bader_charge_e": -0.4, "segregation_energy_eV": -0.37}}, {"form": "in place of Mo, 2.5 Å from the plane", "such_places_per_nm2": 8.59, "r²SCAN": {"site_without_the_guest": {"neighbours": "13 Mo at a mean 2.91 Å", "Voronoi_volume_A3": 16.5}, "guest_to_neighbours_A": {"Mo": [2.75, 2.76, 2.77, 2.77, 2.84, 2.85, 2.85, 2.88, 2.94, 3.15, 3.22, 3.26, 3.26, 3.35]}, "guest_Voronoi_volume_A3": 17.2, "largest_move_of_the_host_A": 0.54, "guest_Bader_charge_e": -0.19, "segregation_energy_eV": -0.2}}, {"form": "in place of Mo, 1.0 Å from the plane (the roomiest site)", "such_places_per_nm2": 8.59, "r²SCAN": {"site_without_the_guest": {"neighbours": "13 Mo at a mean 2.99 Å", "Voronoi_volume_A3": 17.8}, "guest_to_neighbours_A": {"Mo": [2.72, 2.72, 2.75, 2.76, 2.86, 2.86, 2.92, 2.94, 3.05, 3.08, 3.34, 3.34, 3.36]}, "guest_Voronoi_volume_A3": 17.6, "largest_move_of_the_host_A": 0.09, "guest_Bader_charge_e": -0.19, "segregation_energy_eV": -0.15}}, {"form": "in place of Mo, 3.8 Å from the plane", "such_places_per_nm2": 8.59, "r²SCAN": {"site_without_the_guest": {"neighbours": "14 Mo at a mean 2.91 Å", "Voronoi_volume_A3": 15.8}, "guest_to_neighbours_A": {"Mo": [2.74, 2.74, 2.74, 2.78, 2.78, 2.78, 2.83, 2.89, 2.95, 2.96, 3.09, 3.16, 3.16, 3.17]}, "guest_Voronoi_volume_A3": 16.0, "largest_move_of_the_host_A": 0.1, "guest_Bader_charge_e": -0.21, "segregation_energy_eV": 0.04}}, {"form": "in place of Mo, 3.1 Å from the plane (the tightest site)", "such_places_per_nm2": 8.59, "r²SCAN": {"site_without_the_guest": {"neighbours": "12 Mo at a mean 2.85 Å", "Voronoi_volume_A3": 15.3}, "guest_to_neighbours_A": {"Mo": [2.66, 2.68, 2.73, 2.75, 2.75, 2.76, 2.78, 2.78, 3.03, 3.03, 3.07, 3.11, 3.27, 3.28]}, "guest_Voronoi_volume_A3": 15.6, "largest_move_of_the_host_A": 0.07, "guest_Bader_charge_e": -0.2, "segregation_energy_eV": 0.25}}], "lowest_form": {"segregation_energy_eV": {"r²SCAN": -0.56, "PBEsol": -0.42, "RPBE": -0.43}, "agreement": "The methods agree on the sign. In r²SCAN, PBEsol and RPBE the boundary binds the guest. They span 0.14 eV, or 25% of the largest."}, "cohesion": {"method": "The cell is parted at the weakest cut that was found for the clean boundary (others may be as weak) by 13 Å of vacuum, with a dipole correction, and relaxed. The change in the work of separation is the guest's energy on the faces less that in its lowest form at the boundary (Rice and Wang's measure), so a positive one strengthens it and a negative one embrittles it. This is ideal brittle parting, with no plasticity, and it matters only as far as the guest gathers there. r²SCAN relaxed 2 of the potential's forms on the faces. Some places that would also draw an added Mo atom out of the perfect crystal aren't counted for an added guest.", "lab_check": "This sort passed its lab check, of the sign of a guest's effect on cohesion in metals. Most of those measurements are loose, and the size of the change is unchecked.", "with_the_guest_in_its_lowest_form_on_or_just_under_either_face": {"form": "in place of Mo, in the outermost plane of a face", "r²SCAN": {"site_without_the_guest": {"neighbours": "7 Mo at a mean 2.78 Å"}, "guest_to_neighbours_A": {"Mo": [2.62, 2.73, 2.75, 2.75, 2.94, 2.94, 3.01]}, "largest_move_of_the_host_A": 0.09, "guest_Bader_charge_e": -0.31, "change_in_work_function_eV": 0.13, "segregation_energy_eV": -1.47}, "change_in_work_of_separation_eV_per_guest": {"r²SCAN": -0.91, "PBEsol": -1.07, "RPBE": -1.0}, "at_this_coverage": {"r²SCAN": {"J_m2": -0.16, "percent_of_the_clean_work": -3.4}}, "agreement": "The methods agree on the sign. In r²SCAN, PBEsol and RPBE it lowers the work of separation of the boundary. They span 0.16 eV, or 15% of the largest."}, "with_the_guest_left_where_that_cut_finds_it": "the same form"}, "structure": {"about": "The lowest form at the boundary, relaxed in r²SCAN, in Å, from the guest outwards. The boundary is normal to z.", "cell": [[8.912, 5.225, 0.0], [-8.912, 5.225, 0.0], [0.0, 0.0, 25.967]], "atoms": "Ga 0.00 0.00 0.00; Mo 0.00 0.31 2.53; Mo 0.00 0.56 -2.53; Mo 0.00 -2.35 -1.25; Mo 2.29 1.47 -0.27; Mo -2.29 1.47 -0.28; Mo 0.00 -2.52 1.28; Mo -2.19 -0.85 -1.75; Mo 2.19 -0.85 -1.75; Mo -0.01 2.64 1.28; Mo 2.22 -1.10 1.60; Mo -2.22 -1.11 1.60; Mo 0.00 2.90 -1.21; Mo 2.23 1.75 3.09; Mo -2.24 1.74 3.09; Mo 0.00 -1.82 -3.86; Mo 0.00 -2.03 3.79; Mo -2.23 1.98 -3.13; Mo 2.23 1.98 -3.14; Mo 2.23 -3.75 -0.31; Mo -2.23 -3.75 -0.32; Mo 4.47 0.07 0.00; Mo -4.48 0.07 0.00; Mo 0.00 3.19 3.78; Mo 2.22 -0.62 4.43; Mo -2.23 -0.62 4.43; Mo 2.22 -0.40 -4.49; Mo -2.23 -0.40 -4.49; Mo 2.23 -3.25 -3.14; Mo -2.23 -3.25 -3.14; Mo 4.45 0.33 2.51; Mo 0.00 3.39 -3.84; Mo -4.46 0.33 2.51; Mo 4.46 0.56 -2.50; Mo -4.46 0.56 -2.50; Mo 2.22 -3.48 3.09; Mo -2.23 -3.48 3.09; Mo -4.45 -2.31 -1.23; Mo 4.45 -2.31 -1.23; Mo 0.00 -5.16 -0.01; Mo 0.00 0.82 5.14; Mo 4.44 -2.53 1.29; Mo -4.44 -2.53 1.29; Mo 0.00 1.04 -5.17; Mo 0.00 -4.68 -2.51; Mo 0.00 -4.91 2.50; Mo -4.44 -1.82 -3.83; Mo 4.44 -1.82 -3.84; Mo 4.45 -2.03 3.79; Mo -4.45 -2.03 3.79; Mo 2.22 2.23 5.78; Mo -2.23 2.23 5.79; Mo 0.00 -1.57 6.46; Mo 0.00 -1.34 -6.52; Mo 0.00 -4.19 -5.17; Mo 2.23 2.46 -5.84; Mo -2.23 2.46 -5.84; Mo 0.00 -4.42 5.13; Mo 2.23 -2.76 -5.84; Mo -2.23 -2.76 -5.85; Mo 4.45 0.81 5.13; Mo -4.46 0.81 5.13; Mo 2.22 -2.99 5.78; Mo -2.23 -2.99 5.78; Mo 4.45 1.03 -5.17; Mo -4.46 1.03 -5.17; Mo 6.69 -1.14 1.62; Mo -6.68 -0.88 -1.81; Mo 6.68 -0.88 -1.81; Mo -6.70 -1.14 1.62; Mo 0.00 3.66 6.46; Mo 2.22 -0.14 7.13; Mo -2.23 -0.14 7.13; Mo 2.22 0.09 -7.19; Mo -2.23 0.09 -7.19; Mo 0.00 3.88 -6.51; Mo -0.01 1.28 7.81; Mo 0.00 1.52 -7.85; Mo 4.45 -1.34 -6.51; Mo 4.45 -1.57 6.46; Mo -4.46 -1.34 -6.51; Mo -4.46 -1.57 6.46; Mo 6.68 -0.63 4.42; Mo -6.69 -0.63 4.43; Mo 6.68 -0.39 -4.49; Mo -6.69 -0.40 -4.49; Mo 0.00 -3.71 -7.84; Mo 0.00 -3.94 7.81; Mo 4.45 1.29 7.81; Mo -4.46 1.29 7.81; Mo 2.22 -2.28 -8.55; Mo 2.22 -2.51 8.48; Mo -2.23 -2.51 8.48; Mo -2.23 -2.28 -8.55; Mo 4.45 1.52 -7.84; Mo -4.46 1.51 -7.84; Mo 2.22 2.71 8.49; Mo -2.23 2.71 8.49; Mo -0.01 -1.09 9.13; Mo -0.01 -0.87 -9.19; Mo 2.22 2.95 -8.55; Mo -2.23 2.95 -8.55; Mo 6.68 -0.14 7.13; Mo -6.69 -0.14 7.13; Mo 6.68 0.09 -7.19; Mo -6.69 0.09 -7.19; Mo -0.01 4.14 9.13; Mo 2.23 0.34 9.84; Mo -2.23 0.34 9.84; Mo 2.22 0.58 -9.89; Mo -2.23 0.58 -9.89; Mo 0.00 4.36 -9.19; Mo 4.45 -1.09 9.13; Mo -4.46 -1.09 9.13; Mo 4.45 -0.87 -9.19; Mo -4.46 -0.87 -9.19; Mo 0.00 1.75 10.48; Mo 0.00 2.01 -10.47; Mo 0.00 -3.22 -10.47; Mo 0.00 -3.48 10.48; Mo 4.45 1.75 10.48; Mo -4.46 1.75 10.48; Mo 4.45 2.01 -10.47; Mo -4.46 2.01 -10.47; Mo 2.22 -2.03 11.17; Mo -2.23 -2.03 11.17; Mo 0.00 -0.35 -11.68; Mo 2.22 -1.77 -11.38; Mo -2.23 -1.77 -11.38; Mo 0.00 -0.60 11.76; Mo 2.22 3.19 11.17; Mo -2.23 3.19 11.17; Mo 6.68 0.34 9.84; Mo -6.69 0.34 9.84; Mo 6.68 0.58 -9.88; Mo -6.69 0.58 -9.88; Mo 2.22 3.46 -11.38; Mo -2.23 3.46 -11.38; Mo 4.45 -0.35 -11.68; Mo -4.46 -0.35 -11.68; Mo 4.45 -0.60 11.76; Mo -4.46 -0.60 11.76; Mo 0.00 4.62 11.76; Mo 0.00 4.87 -11.68; Mo 2.22 0.85 12.67; Mo -2.23 0.85 12.67; Mo 0.00 2.26 12.98; Mo 0.00 -2.97 12.98; Mo 4.45 2.26 12.98; Mo -4.46 2.26 12.98; Mo 6.68 0.85 12.67; Mo -6.69 0.85 12.67"}, "run_times": ["relaxations with the learned potential PET-MAD, which propose the guest's sites, 3 runs (128 to 152 atoms): 82 to 129 s each on 16 vCPUs (AMD EPYC, Intel Xeon).", "r²SCAN relaxation, 14 runs (128 to 152 atoms): 177 to 1,492 s each on 8 vCPUs (AMD EPYC, AMD EPYC 9755, Intel Xeon).", "r²SCAN single point, with a search for lower electronic states, in the DFT code, 9 runs (128 to 152 atoms): 340 to 4,083 s each on 16 vCPUs (AMD EPYC, Intel Xeon).", "PBEsol stresses of the perfect crystal, for its lattice, in the DFT code (1 atoms): 5 s on 16 vCPUs (AMD EPYC).", "PBEsol single point, with a search for lower electronic states, in the DFT code, 3 runs (128 to 152 atoms): 144 to 606 s each on 16 vCPUs (AMD EPYC, Intel Xeon).", "RPBE stresses of the perfect crystal, for its lattice, in the DFT code (1 atoms): 4 s on 16 vCPUs (AMD EPYC).", "RPBE single point, with a search for lower electronic states, in the DFT code, 3 runs (128 to 152 atoms): 100 to 411 s each on 16 vCPUs (AMD EPYC, Intel Xeon).", "PBEsol single point, with a search for lower electronic states, in the DFT code, 2 runs (152 atoms): 20 to 30 s each on one H200.", "RPBE single point, with a search for lower electronic states, in the DFT code, 2 runs (152 atoms): 21 to 26 s each on one H200.", "r²SCAN relaxation (152 atoms): 21 s on one H200.", "r²SCAN relaxation, 3 runs (152 atoms): 361 to 578 s each on 16 vCPUs (AMD EPYC, Intel Xeon).", "r²SCAN single point, with a search for lower electronic states, in the DFT code (152 atoms): 59 s on one H200.", "r²SCAN single point, with a search for lower electronic states, in the DFT code (152 atoms): 71 s on one H100.", "PBEsol single point, with a search for lower electronic states, in the DFT code (152 atoms): 27 s on one H100.", "RPBE single point, with a search for lower electronic states, in the DFT code (152 atoms): 29 s on one H100."]}